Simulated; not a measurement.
{"series": "Pairs of an interstitial H with a defect on a site of O in monoclinic ZrO2, at the charge -1", "what_changes": "the partner", "about": "These values are gathered from the members' own records, and the series may have further members that aren't given here. A pair of members is compared in the methods that have both. The methods disagree on it if two put it in opposite orders, each by more than any stated margin, and it's otherwise too close to tell if one is within that margin. Signs are counted likewise. A percentage is null where the mean size is within the margin. Agreement between methods doesn't show that they're right.", "quantities": [{"quantity": "the relaxation volume with the Fermi level tied to the valence band's edge, in Å³", "methods_and_checks": ["Plane-wave PAW DFT, from supercells' stresses, with each method on its own lattice. Against measurements, and as a share of their mean size, HSE06 missed the volumes of 12 dopants in Si, Ge, GaAs and diamond by 20% on average, the pressure shifts of 16 levels in Si, Ge, GaAs and InP by 19%, and the traceless dipoles of 6 defects in Si and diamond by 26%, with every clear sign right. Most of those levels' shifts are largely the band's own. No other host was checked, and so no oxide or nitride."], "members": [{"member": "C on a site of O", "HSE06": 6.6, "DD-r²SCAN": 8.8, "r²SCAN": 8.8}, {"member": "Cl on a site of O", "HSE06": 7.2, "DD-r²SCAN": 8.5, "r²SCAN": 8.5}, {"member": "a vacancy of O", "HSE06": 0.7, "DD-r²SCAN": 2.6, "r²SCAN": 2.4}], "agreement": {"margin": 0.7, "all methods": {"on_each_member's_sign": {"agree": 2, "disagree": 0, "too_close_to_tell": 1}, "on_each_pair's_order": {"agree": 2, "disagree": 0, "too_close_to_tell": 1}}, "DD-r²SCAN against HSE06": {"on_each_member's_sign": {"agree": 2, "disagree": 0, "too_close_to_tell": 1}, "on_each_pair's_order": {"agree": 2, "disagree": 0, "too_close_to_tell": 1}, "mean_difference": 1.8, "mean_absolute_difference_as_percent_of_the_mean_size": 37.2, "mean_absolute_difference_in_changes_between_members_as_percent_of_their_mean_size": 13.8}, "r²SCAN against HSE06": {"on_each_member's_sign": {"agree": 2, "disagree": 0, "too_close_to_tell": 1}, "on_each_pair's_order": {"agree": 2, "disagree": 0, "too_close_to_tell": 1}, "mean_difference": 1.73, "mean_absolute_difference_as_percent_of_the_mean_size": 35.9, "mean_absolute_difference_in_changes_between_members_as_percent_of_their_mean_size": 13.8}}}]}